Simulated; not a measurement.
{"material": "P-4m2 Si₃Ge(110) [diamond structure (100)] on P6₃mc ZnO(11-20)", "family": "junctions of semiconductors and insulators", "design": {"substrate": "ZnO", "film": "Si3Ge", "fit": 1}, "method": "One abrupt interface between two stoichiometric slabs in vacuum, at 0 K, with the film strained to the substrate. Indices are on the axes of each space group's standard setting. Each crystal was relaxed beforehand in r²SCAN+rVV10 in VASP. The learned potential PET-MAD ranked its faces and endings, and with D3 chose the arrangement, and but for magnetic metals and some other magnets set the film's thinning and inner displacements and each slab's far face, which DFT holds as they are. r²SCAN+rVV10 in our DFT code (PAW, 480 eV, dipole correction) relaxed up to 6 Å on each side of the interface, and the same atoms of each slab alone, for up to three pairs of endings. The values are those of the pair with the highest work of separation less the cost of its two cuts, which is the potential's less what the bare slabs gain in DFT. Band edges are those of the unstrained bulk crystals in HSE06, plus any spin–orbit shift from r²SCAN in VASP, lined up by the atoms' potentials in each slab's middle, and followed to the interface along any field there.", "check_against_measurements": {"summary": "The valence offsets were compared with published measurements on 103 pairs, whatever face was measured, and the conduction offsets on 40, many of them derived from measured gaps. They were 0.91 and 0.93 eV off (root mean square). Half of the valence offsets were within 0.38 eV, but 19 missed by over 1 eV, and the worst by 3.9 eV. Sorted afterwards, those with a face that is said to be made neutral by a partly filled plane, or with a warning of a field, did no better than predicting no change, and those with a gap of over 6 eV were about 1.2 eV off. The work and the dipole are unchecked. About a fifth of the library was added after this comparison: most of its magnets, ordered alloys and semimetals, every crystal of over 24 atoms, and those with Pr, Nd or a noble gas.", "properties": {"valence offset": {"bar": "missed, with a mean error in a change of 0.92 eV, against a bar of 0.35 and 1.76 for predicting no change", "least_change_taken_as_resolved": "0.95 eV"}, "conduction offset": {"bar": "missed, with a mean error in a change of 0.70 eV, against a bar of 0.35 and 1.42 for predicting no change", "least_change_taken_as_resolved": "0.95 eV"}}}, "warnings": ["Under this face, Si₃Ge's ordered cell has planes with unlike shares of Si and Ge, where a random alloy's are alike. So its bare levels and the values belong to this ordering and ending, and needn't be the alloy's.", "Si₃Ge is a small ordered cell, which stands for a crystal whose mixed atoms are usually disordered. Its gap and band edges may differ from a random one's by a few tenths of an eV.", "Nothing tests how far the two crystals would react in time, or whether this interface could be grown. Other faces, endings or oxygen contents can give very different values."], "caution": "Some of these results are doubtful; see the notes after them.", "substrate": {"formula": "ZnO", "space_group": "P6_3mc", "lattice_lengths_A": [3.232, 3.232, 5.202], "face": "(11-20)", "cells_in_the_ending": 1, "outer_planes_before_relaxing": "Zn₂O₂, Zn₂O₂ at 1.6 Å", "on_the_relaxed_bare_face": "each element's outermost atom lies at a depth of 0.0 Å for O and 0.2 Å for Zn", "hse06_gap_eV": 2.52, "r2scan_rvv10_gap_without_spin_orbit_coupling_eV": 1.19, "spin_orbit_coupling_included": true, "bare_ionisation_energy_eV": 7.15, "bare_electron_affinity_eV": 4.63}, "film": {"formula": "Si3Ge", "space_group": "P-4m2", "lattice_lengths_A": [3.868, 3.868, 5.496], "face": "(110)", "cells_in_the_ending": 1, "outer_planes_before_relaxing": "Si, SiGe at 1.4 Å, Si₂ at 2.7 Å (the cut goes through a plane of Si₂, and leaves it partly filled, with Si)", "on_the_relaxed_bare_face": "each element's outermost atom lies at a depth of 0.0 Å for Si and 1.3 Å for Ge", "note": "The lattice lengths are the unstrained crystal's, and the bare levels the strained film's.", "hse06_gap_eV": 0.82, "r2scan_rvv10_gap_without_spin_orbit_coupling_eV": 0.47, "spin_orbit_coupling_included": true, "bare_ionisation_energy_eV": 4.93, "bare_electron_affinity_eV": 4.1}, "fit": "1 cell of Si₃Ge(110) on 1 of ZnO(11-20), with [1-10] along [0001], in 29.1 Å² and 96 atoms; the film is strained by +1.9% and −4.9% in the plane and +1.6% along its normal", "values": {"valence_offset_eV": 2.18, "conduction_offset_eV": 0.49, "work_of_separation_J_per_m2": 2.71, "shortest_distance_across_A": 1.63, "interface_dipole_eV": -0.04, "alignment": "staggered (type II), with the lower conduction edge in ZnO and the higher valence edge in Si₃Ge"}, "standard_errors": {"valence_offset_eV": 0.2, "conduction_offset_eV": 0.2, "interface_dipole_eV": 0.2}, "definitions": {"valence_offset_eV": "The film's valence edge less the substrate's.", "conduction_offset_eV": "The film's conduction edge less the substrate's.", "work_of_separation_J_per_m2": "The energy to part the interface into two relaxed slabs, with the film still strained.", "shortest_distance_across_A": "The shortest distance between an atom of the substrate and one of the film.", "interface_dipole_eV": "How far joining raises the film's levels against the substrate's, from where a common vacuum level puts them.", "standard_errors": "Rough allowances for tied endings, a field in a slab, charge in r²SCAN's bands or a semimetal's gap on the k-mesh. They aren't statistical, and leave out the method's own error."}, "search": ["the learned potential PET-MAD, with D3's dispersion, relaxed 32 placings, and has a work of separation of 2.63 J/m² for this one", "ZnO ends, before relaxing and in one cell of its face, in Zn₂O₂, Zn₂O₂ at 1.6 Å", "Si₃Ge ends, before relaxing and in one cell of its face, in Si, SiGe at 1.4 Å, Si₂ at 2.7 Å (the cut goes through a plane of Si₂, and leaves it partly filled, with Si)", "Si₃Ge's indices are on its ordered cell's axes, and its (110) is the (100) face of its parent diamond structure", "the far face of Si₃Ge, away from the interface, is capped with hydrogen, which the count of atoms includes"], "other_endings": [], "bonding": "shortest distance across 1.63 Å (Si–O, the film's atom first); contacts within 1.17 times their covalent radii and 0.7 Å of both atoms' shortest: Si–O 6.9 per nm² at 1.63–1.69 Å, Si–Zn 3.4 per nm² at 2.29 Å, Ge–Zn 6.9 per nm² at 2.45–2.51 Å", "structure": {"cell_A": [[5.202, 0.0, 0.0], [0.0, 5.598, 0.0], [0.0, 0.0, 61.44]], "symbols": "Zn Zn O O Zn Zn O O Zn Zn O O Zn Zn O O Zn Zn O O Zn Zn O O Zn Zn O O Zn Zn O O Zn Zn O O Zn Zn O O Zn Zn O O Zn Zn O O Zn Zn O O Zn Zn O O Si Ge Si Si Si Ge Si Si Si Ge Si Si Si Ge Si Si Si Ge Si Si Si Ge Si Si Si Ge Si Si Si Ge Si Si Si Ge Si Si H H H H", "substrate_atoms": 56, "positions_from_the_learned_potential_A": [[5.06, 0.71, 7.16], [2.47, 4.9, 7.16], [3.24, 0.98, 6.91], [0.64, 4.63, 6.91], [5.2, 3.69, 8.48], [2.6, 1.91, 8.48], [3.23, 3.76, 8.53], [0.63, 1.84, 8.53], [5.19, 0.92, 10.16], [2.59, 4.68, 10.16], [3.22, 0.95, 10.13], [0.62, 4.65, 10.13], [0.0, 3.73, 11.75], [2.6, 1.87, 11.75], [3.23, 3.73, 11.75], [0.63, 1.87, 11.75], [0.0, 0.93, 13.37], [2.6, 4.66, 13.37], [3.23, 0.93, 13.37], [0.63, 4.66, 13.37], [0.0, 3.73, 14.98], [2.6, 1.87, 14.98], [3.23, 3.73, 14.98], [0.63, 1.87, 14.98], [0.0, 0.93, 16.6], [2.6, 4.66, 16.6], [3.23, 0.93, 16.6], [0.63, 4.66, 16.6], [0.0, 3.73, 18.22], [2.6, 1.87, 18.22], [3.23, 3.73, 18.22], [0.63, 1.87, 18.22], [0.0, 0.93, 19.83], [2.6, 4.66, 19.83], [3.23, 0.93, 19.83], [0.63, 4.66, 19.83], [0.0, 3.73, 21.45], [2.6, 1.87, 21.45], [3.23, 3.73, 21.45], [0.63, 1.87, 21.45], [5.18, 0.92, 23.02], [2.57, 4.65, 23.02], [3.21, 0.9, 23.04], [0.6, 4.65, 23.13], [5.2, 3.76, 24.8], [2.49, 1.87, 24.55], [3.23, 3.68, 24.63], [0.53, 1.88, 24.67], [4.93, 0.86, 26.14], [2.54, 4.6, 26.13], [2.98, 0.9, 26.19], [0.6, 4.75, 26.48], [1.34, 4.86, 28.5], [1.97, 1.67, 27.67], [2.93, 3.47, 27.83], [0.05, 2.01, 27.72], [4.02, 5.27, 53.66], [2.71, 1.02, 52.27], [0.05, 3.96, 52.22], [1.38, 5.28, 50.85], [3.94, 2.53, 50.91], [0.06, 1.12, 49.5], [2.66, 3.89, 49.49], [3.97, 5.27, 48.11], [1.36, 2.53, 48.1], [2.66, 1.1, 46.72], [0.06, 3.9, 46.72], [1.36, 5.26, 45.33], [3.97, 2.54, 45.33], [0.06, 1.1, 43.94], [2.66, 3.9, 43.94], [3.97, 5.26, 42.55], [1.37, 2.54, 42.55], [2.66, 1.1, 41.16], [0.06, 3.9, 41.16], [1.36, 5.26, 39.77], [3.97, 2.54, 39.77], [0.06, 1.1, 38.38], [2.66, 3.9, 38.38], [3.97, 5.26, 36.99], [1.37, 2.54, 36.99], [2.66, 1.1, 35.6], [0.06, 3.9, 35.6], [1.35, 5.26, 34.21], [3.97, 2.54, 34.22], [0.07, 1.11, 32.83], [2.66, 3.9, 32.83], [3.93, 5.32, 31.45], [1.43, 2.48, 31.42], [2.74, 1.12, 29.95], [0.11, 3.96, 30.23], [4.16, 2.72, 28.71], [4.91, 0.49, 54.52], [3.13, 4.47, 54.53], [1.79, 1.74, 53.25], [0.94, 3.19, 53.11]], "relaxed_positions_A": [[5.06, 0.71, 7.16], [2.47, 4.9, 7.16], [3.24, 0.98, 6.91], [0.64, 4.63, 6.91], [5.2, 3.69, 8.48], [2.6, 1.91, 8.48], [3.23, 3.76, 8.53], [0.63, 1.84, 8.53], [5.19, 0.92, 10.16], [2.59, 4.68, 10.16], [3.22, 0.95, 10.13], [0.62, 4.65, 10.13], [0.0, 3.73, 11.75], [2.6, 1.87, 11.75], [3.23, 3.73, 11.75], [0.63, 1.87, 11.75], [0.0, 0.93, 13.37], [2.6, 4.66, 13.37], [3.23, 0.93, 13.37], [0.63, 4.66, 13.37], [0.0, 3.73, 14.98], [2.6, 1.87, 14.98], [3.23, 3.73, 14.98], [0.63, 1.87, 14.98], [0.0, 0.93, 16.6], [2.6, 4.66, 16.6], [3.23, 0.93, 16.6], [0.63, 4.66, 16.6], [0.0, 3.73, 18.22], [2.6, 1.87, 18.22], [3.23, 3.73, 18.22], [0.63, 1.87, 18.22], [0.0, 0.93, 19.83], [2.6, 4.66, 19.83], [3.23, 0.93, 19.83], [0.63, 4.66, 19.83], [0.0, 3.73, 21.45], [2.6, 1.87, 21.45], [3.23, 3.73, 21.45], [0.63, 1.87, 21.45], [5.16, 0.92, 23.03], [2.55, 4.65, 23.04], [3.18, 0.91, 23.06], [0.58, 4.65, 23.08], [5.14, 3.74, 24.75], [2.47, 1.86, 24.61], [3.16, 3.7, 24.66], [0.51, 1.87, 24.66], [4.97, 0.85, 26.19], [2.45, 4.63, 26.19], [3.0, 0.93, 26.27], [0.54, 4.72, 26.3], [2.15, 4.99, 29.05], [2.11, 1.71, 27.8], [3.14, 3.61, 27.92], [0.21, 2.05, 27.72], [4.24, 5.37, 53.73], [2.93, 1.12, 52.35], [0.26, 4.05, 52.29], [1.6, 5.37, 50.93], [4.16, 2.62, 50.99], [0.27, 1.21, 49.58], [2.88, 3.98, 49.56], [4.19, 5.36, 48.19], [1.57, 2.62, 48.18], [2.88, 1.19, 46.8], [0.28, 3.99, 46.8], [1.58, 5.35, 45.41], [4.18, 2.63, 45.41], [0.28, 1.19, 44.02], [2.88, 3.99, 44.02], [4.18, 5.35, 42.63], [1.58, 2.63, 42.63], [2.88, 1.19, 41.24], [0.28, 3.99, 41.24], [1.58, 5.35, 39.85], [4.18, 2.63, 39.85], [0.28, 1.19, 38.46], [2.88, 3.99, 38.46], [4.18, 5.35, 37.07], [1.58, 2.63, 37.07], [2.88, 1.19, 35.68], [0.28, 3.99, 35.68], [1.58, 5.35, 34.3], [4.18, 2.63, 34.28], [0.28, 1.18, 32.92], [2.86, 3.98, 32.89], [4.17, 5.39, 31.52], [1.59, 2.57, 31.51], [3.13, 1.39, 30.08], [0.4, 4.11, 30.24], [4.44, 2.88, 28.72], [5.13, 0.59, 54.6], [3.34, 4.56, 54.61], [2.0, 1.84, 53.32], [1.16, 3.28, 53.19]], "largest_force_eV_per_A": 0.02}, "notes_on_the_results": {"warnings": ["Si₃Ge's bare levels, and so the dipole, are those of its partly filled plane, and may be far from a real surface's. So may the line-up, where the crystals hardly bond.", "In r²SCAN's narrower gaps the two crystals' bands overlap, so charge that passes between them may make the offsets too small.", "The joined cell has rearranged, moving an atom of Zn in ZnO by 2.7 Å, and another search could end elsewhere.", "The crystals have begun to react or mix, and the values include that. These atoms have lost at least half of their shortest bonds to their own crystal, and are bonded to the other: 1 Zn of ZnO (from O to Si)."]}, "run_times": ["structure search with the learned potential PET-MAD and D3 (96 atoms): 256 s on 16 vCPUs (Intel Xeon).", "r²SCAN+rVV10 potentials and edges of a bulk crystal in our DFT code, 2 runs (4 atoms): 4 s each on 16 vCPUs (AMD EPYC).", "HSE06 band edges of a bulk crystal in our DFT code, 2 runs (4 atoms): 7 to 13 s each on 16 vCPUs (AMD EPYC, Intel Xeon).", "r²SCAN+rVV10 relaxation of a slab in our DFT code, 3 runs (40 to 96 atoms): 60 to 419 s each on 16 vCPUs (AMD EPYC, Intel Xeon).", "r²SCAN+rVV10 single point of a slab in our DFT code, 3 runs (40 to 96 atoms): 17 to 113 s each on 16 vCPUs (AMD EPYC, Intel Xeon)."]}